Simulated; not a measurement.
{"formula": "EuAlSn", "space_group": "P6_3/mmc", "property": "Bader charges", "method": {"name": "r²SCAN, with Bader's analysis of the density", "program": "our DFT code", "known_error": "In our tests on over 100 crystals, our DFT code's and VASP's mean charges of an element differed by 0.01 e in the median, and by about 0.3 e at most, in perchlorates, where our DFT code's match a calculation with all the electrons."}, "notes": ["Sites are numbered by element in the order of the structure's list, and are given only where an element's atoms differ by 0.05 e or more.", "A Bader charge is not an oxidation state: in a salt it's usually smaller, and in an alloy it also counts how the atoms share the space.", "Our own script averages the atoms' charges, and gives any maximum of the density on a bond between two like atoms of a non-metal or metalloid to those atoms.", "Electrons between the atoms, as in an electride, count as an atom's unless the density has a maximum there.", "The values leave out spin–orbit coupling.", "The remaining notes are on the crystal's structure and ground state.", "r²SCAN puts Eu's filled 4f levels too high, which narrows the gap of a compound of divalent Eu or closes it, and its volume can be 5% too small.", "r²SCAN can choose the wrong magnetic order in a metal."], "caution": "The crystal's structure or ground state is in some doubt; see the notes after the results.", "structure": {"cell": {"a": 4.58, "c": 17.695}, "sites": [["Eu", "2a", 0, 0, 0], ["Eu", "2b", 0, 0, 0.25], ["Al", "4f", "1/3", "2/3", 0.1595], ["Sn", "4f", "1/3", "2/3", 0.6165]], "relaxed_in": "r²SCAN", "starting_structure": "a guess, made by putting other elements into another crystal's structure, and relaxing or resizing it with learned potentials"}, "values": {"mean_charges_e": {"Eu": 1.22, "Al": 0.57, "Sn": -1.79}, "charges_of_unlike_sites_e": {"Eu1": 1.3, "Eu2": 1.13}, "mean_basin_volumes_Å3": {"Eu": 21.9, "Al": 17.2, "Sn": 41.2}}, "ground_state": {"method": "r²SCAN", "program": "our DFT code", "energy_above_hull_meV_per_atom": 0, "magnetic_order": "ferromagnetic", "kind_of_order_is_decided_in_this_method": false}, "notes_on_the_results": {"notes": ["The remaining notes are on the crystal's structure and ground state.", "Learned potentials relaxed some other structures of this formula and put them higher, and DFT didn't calculate them, so one may still be lower.", "The magnetic order is undecided, since the lowest states are too close to rank with confidence.", "Spin–orbit coupling takes the ground state's density of states at the Fermi level from 0.20 to 0.33 per eV per atom."]}, "run_times": {"this_property": ["Our DFT code, r²SCAN single point with Bader charges (12 atoms, 432 k-points, spin-polarised): 17 s on 16 vCPUs (AMD EPYC)."]}}